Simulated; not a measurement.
{"material": "F-43m ZnS(110) on I-42d AgGaTe₂(101)", "family": "junctions of semiconductors and insulators", "design": {"substrate": "AgGaTe2", "film": "ZnS", "fit": 1}, "method": "One abrupt interface between two stoichiometric slabs in vacuum, at 0 K, with the film strained to the substrate. Indices are on the axes of each space group's standard setting. Each crystal was relaxed beforehand in r²SCAN+rVV10 in VASP. The learned potential PET-MAD ranked its faces and endings, and with D3 chose the arrangement, and but for magnetic metals and some other magnets set the film's thinning and inner displacements and each slab's far face, which DFT holds as they are. r²SCAN+rVV10 in our DFT code (PAW, 480 eV, dipole correction) relaxed up to 6 Å on each side of the interface, and the same atoms of each slab alone, for up to three pairs of endings. The values are those of the pair with the highest work of separation less the cost of its two cuts, which is the potential's less what the bare slabs gain in DFT. Band edges are those of the unstrained bulk crystals in HSE06, plus any spin–orbit shift from r²SCAN in VASP, lined up by the atoms' potentials in each slab's middle, and followed to the interface along any field there.", "check_against_measurements": {"summary": "The valence offsets were compared with published measurements on 103 pairs, whatever face was measured, and the conduction offsets on 40, many of them derived from measured gaps. They were 0.91 and 0.93 eV off (root mean square). Half of the valence offsets were within 0.38 eV, but 19 missed by over 1 eV, and the worst by 3.9 eV. Sorted afterwards, those with a face that is said to be made neutral by a partly filled plane, or with a warning of a field, did no better than predicting no change, and those with a gap of over 6 eV were about 1.2 eV off. The work and the dipole are unchecked. About a fifth of the library was added after this comparison: most of its magnets, ordered alloys and semimetals, every crystal of over 24 atoms, and those with Pr, Nd or a noble gas.", "properties": {"valence offset": {"bar": "missed, with a mean error in a change of 0.92 eV, against a bar of 0.35 and 1.76 for predicting no change", "least_change_taken_as_resolved": "0.95 eV"}, "conduction offset": {"bar": "missed, with a mean error in a change of 0.70 eV, against a bar of 0.35 and 1.42 for predicting no change", "least_change_taken_as_resolved": "0.95 eV"}}}, "known_limit": "Our DFT code often warns that a k-mesh, which is shifted off Γ, lacks the crystal's symmetry. For 107 bulk crystals with that warning, the HSE06 gaps were within 0.1 eV of VASP's. Its effect on the slabs is untested.", "warnings": ["Nothing tests how far the two crystals would react in time, or whether this interface could be grown. Other faces, endings or oxygen contents can give very different values."], "caution": "Some of these results are doubtful; see the notes after them.", "substrate": {"formula": "AgGaTe2", "space_group": "I-42d", "lattice_lengths_A": [6.32, 6.32, 12.068], "face": "(101)", "cells_in_the_ending": 1, "outer_planes_before_relaxing": "Ag, Te at 0.7 Å, Ag at 1.4 Å, Te at 2.2 Å", "on_the_relaxed_bare_face": "each element's outermost atom lies at a depth of 0.0 Å for Te, 0.7 Å for Ag and 2.4 Å for Ga", "hse06_gap_eV": 1.06, "r2scan_rvv10_gap_without_spin_orbit_coupling_eV": 0.77, "spin_orbit_coupling_included": true, "bare_ionisation_energy_eV": 5.12, "bare_electron_affinity_eV": 4.06}, "film": {"formula": "ZnS", "space_group": "F-43m", "lattice_lengths_A": [5.37, 5.37, 5.37], "face": "(110)", "cells_in_the_ending": 1, "outer_planes_before_relaxing": "ZnS, ZnS at 1.9 Å", "on_the_relaxed_bare_face": "each element's outermost atom lies at a depth of 0.0 Å for S and 0.5 Å for Zn", "note": "The lattice lengths are the unstrained crystal's, and the bare levels the strained film's.", "hse06_gap_eV": 3.4, "r2scan_rvv10_gap_without_spin_orbit_coupling_eV": 2.7, "spin_orbit_coupling_included": true, "bare_ionisation_energy_eV": 6.77, "bare_electron_affinity_eV": 3.36}, "fit": "6 cells of ZnS(110) on 3 of AgGaTe₂(101), with [1-10] along [1-3-1], in 129.1 Å² and 216 atoms; the film is strained by +3.5% and +1.9% in the plane and −1.8% along its normal", "values": {"valence_offset_eV": -1.64, "conduction_offset_eV": 0.71, "work_of_separation_J_per_m2": 0.29, "shortest_distance_across_A": 2.59, "interface_dipole_eV": 0.01, "alignment": "straddling (type I), with the lower conduction edge in AgGaTe₂ and the higher valence edge in AgGaTe₂"}, "standard_errors": {}, "definitions": {"valence_offset_eV": "The film's valence edge less the substrate's.", "conduction_offset_eV": "The film's conduction edge less the substrate's.", "work_of_separation_J_per_m2": "The energy to part the interface into two relaxed slabs, with the film still strained.", "shortest_distance_across_A": "The shortest distance between an atom of the substrate and one of the film.", "interface_dipole_eV": "How far joining raises the film's levels against the substrate's, from where a common vacuum level puts them."}, "search": ["the learned potential PET-MAD, with D3's dispersion, relaxed 64 placings of 2 pairs of endings, and has a work of separation of 0.28 J/m² for this one", "AgGaTe₂ ends, before relaxing and in one cell of its face, in Ag, Te at 0.7 Å, Ag at 1.4 Å, Te at 2.2 Å", "ZnS ends, before relaxing and in one cell of its face, in ZnS, ZnS at 1.9 Å"], "other_endings": ["in the same DFT with AgGaTe₂ ending in Te, Ga at 0.6 Å, Te at 1.3 Å, Ga at 2.0 Å, which ranks 0.08 J/m² behind: valence offset −1.14 eV, conduction offset +1.20 eV, dipole +0.40 eV and work of separation 0.21 J/m², with a bare ionisation energy of 5.23 eV for AgGaTe₂ and S–Ga nearest across (its joined cell's furthest atom, of Te, moved 1.17 Å)"], "bonding": "shortest distance across 2.59 Å (S–Ag, the film's atom first); contacts within 1.17 times their covalent radii and 0.7 Å of both atoms' shortest: S–Ag 3.1 per nm² at 2.59–2.73 Å, Zn–Te 1.5 per nm² at 2.64–2.70 Å, Zn–Ag 0.8 per nm² at 2.96 Å", "structure": {"cell_A": [[9.479, 6.811, 0.0], [-9.479, 6.811, 0.0], [0.0, 0.0, 53.76]], "symbols": "Te Ga Te Ga Te Ag Te Ag Te Ga Te Ga Te Ag Te Ag Te Ga Te Ga Te Ag Te Ag Te Ga Te Ga Te Ag Te Ag Te Ga Te Ga Te Ag Te Ag Te Ga Te Ga Te Ag Te Ag Te Ga Te Ga Te Ag Te Ag Te Ga Te Ga Te Ag Te Ag Te Ga Te Ga Te Ag Te Ag Te Ga Te Ga Te Ag Te Ag Te Ga Te Ga Te Ag Te Ag Te Ga Te Ga Te Ag Te Ag Zn S Zn S Zn S Zn S Zn S Zn S Zn S Zn S Zn S Zn S Zn S Zn S Zn S Zn S Zn S Zn S Zn S Zn S Zn S Zn S Zn S Zn S Zn S Zn S Zn S Zn S Zn S Zn S Zn S Zn S Zn S Zn S Zn S Zn S Zn S Zn S Zn S Zn S Zn S Zn S Zn S Zn S Zn S Zn S Zn S Zn S Zn S Zn S Zn S Zn S Zn S Zn S Zn S Zn S Zn S Zn S Zn S Zn S Zn S Zn S", "substrate_atoms": 96, "positions_from_the_learned_potential_A": [[-1.5, 8.07, 6.87], [-0.39, 10.02, 8.08], [-4.73, 5.49, 7.81], [3.13, 7.41, 8.74], [1.7, 9.55, 9.5], [-6.18, 4.96, 10.12], [-1.73, 6.87, 10.88], [-0.03, 8.94, 11.58], [-4.74, 4.28, 12.4], [0.0, 13.1, 13.0], [1.69, 8.36, 13.7], [3.16, 10.43, 14.4], [1.58, 12.45, 15.0], [-0.0, 7.76, 15.8], [-1.69, 9.83, 16.5], [-0.0, 11.9, 17.2], [1.58, 7.21, 18.0], [3.16, 9.22, 18.6], [1.69, 11.29, 19.3], [-6.32, 6.55, 20.0], [-1.58, 8.57, 20.6], [-0.0, 10.69, 21.4], [-4.85, 5.95, 22.09], [3.16, 8.02, 22.79], [1.64, 10.21, 23.48], [-6.29, 5.36, 24.22], [-1.49, 7.37, 24.94], [-0.05, 9.58, 25.34], [-4.57, 4.86, 26.11], [-1.79, 7.64, 27.81], [0.79, 9.15, 27.69], [3.26, 10.28, 27.77], [1.66, 1.26, 6.87], [2.77, 3.21, 8.08], [-1.57, 12.3, 7.81], [-3.19, 7.41, 8.74], [-4.62, 9.55, 9.5], [6.46, 4.96, 10.12], [-8.05, 6.87, 10.88], [-6.35, 8.94, 11.58], [-1.58, 11.09, 12.4], [3.16, 6.29, 13.0], [-4.63, 8.36, 13.7], [-3.16, 10.43, 14.4], [4.74, 5.64, 15.0], [-6.32, 7.76, 15.8], [1.47, 3.02, 16.5], [3.16, 5.09, 17.2], [-4.74, 7.21, 18.0], [-3.16, 9.22, 18.6], [4.85, 4.48, 19.3], [6.32, 6.55, 20.0], [1.58, 1.76, 20.6], [3.16, 3.88, 21.4], [7.79, 5.95, 22.09], [-3.16, 8.02, 22.79], [-4.73, 10.14, 23.59], [6.22, 5.42, 24.15], [-7.73, 7.48, 24.9], [3.35, 2.64, 25.71], [-1.59, 11.65, 26.05], [-0.3, 0.42, 26.67], [-4.68, 8.09, 27.5], [-3.28, 10.43, 27.72], [4.82, 8.07, 6.87], [-3.55, 3.21, 8.08], [1.59, 5.49, 7.81], [-0.03, 0.6, 8.74], [-1.46, 2.74, 9.5], [0.14, 4.96, 10.12], [4.59, 6.87, 10.88], [6.29, 8.94, 11.58], [1.58, 4.28, 12.4], [-3.16, 6.29, 13.0], [-1.47, 1.55, 13.7], [-0.0, 3.62, 14.4], [-1.58, 5.64, 15.0], [6.32, 7.76, 15.8], [4.63, 9.83, 16.5], [-3.16, 5.09, 17.2], [7.9, 7.21, 18.0], [-0.0, 2.41, 18.6], [-1.47, 4.48, 19.3], [-0.0, 6.55, 20.0], [4.74, 8.57, 20.6], [-3.16, 3.88, 21.4], [1.47, 5.95, 22.09], [-0.0, 1.21, 22.79], [-1.51, 3.35, 23.59], [0.08, 5.34, 24.3], [4.81, 7.5, 24.95], [-3.14, 2.78, 25.56], [1.73, 4.68, 26.38], [2.64, 7.42, 26.67], [-2.14, 2.06, 27.88], [0.52, 2.82, 28.03], [-5.53, 5.25, 46.35], [-4.55, 7.23, 46.89], [4.16, 8.34, 45.01], [-4.52, 3.76, 44.94], [-5.32, 4.94, 43.06], [1.79, 11.72, 43.09], [-5.32, 8.34, 41.22], [-4.51, 3.76, 41.22], [-5.32, 4.93, 39.36], [-4.51, 7.17, 39.35], [4.16, 8.34, 37.49], [-4.51, 3.76, 37.49], [-5.32, 4.93, 35.63], [1.8, 11.71, 35.63], [4.17, 8.38, 33.82], [-4.53, 3.8, 33.74], [-5.32, 4.99, 31.85], [1.8, 11.71, 31.91], [4.07, 8.59, 30.6], [-4.66, 3.8, 29.98], [0.79, 2.98, 46.35], [1.77, 4.96, 46.89], [1.0, 12.88, 45.01], [1.8, 1.49, 44.94], [1.0, 2.67, 43.06], [-1.36, 2.64, 43.09], [1.0, 6.07, 41.22], [1.8, 1.49, 41.22], [1.0, 2.66, 39.36], [1.8, 4.9, 39.35], [1.0, 12.88, 37.49], [1.8, 1.49, 37.49], [1.0, 2.66, 35.63], [-1.36, 2.63, 35.63], [1.0, 12.88, 33.8], [1.8, 1.48, 33.75], [0.94, 2.63, 31.89], [-1.41, 2.67, 31.83], [-8.68, 6.34, 30.46], [1.7, 1.56, 29.97], [-2.37, 7.53, 46.35], [-1.39, 9.5, 46.89], [-2.16, 3.8, 45.01], [-1.36, 6.03, 44.94], [-2.16, 7.21, 43.06], [-4.52, 7.18, 43.09], [-2.16, 10.61, 41.22], [-1.36, 6.03, 41.22], [-2.16, 7.2, 39.36], [-1.36, 9.44, 39.35], [-2.16, 3.8, 37.49], [-1.36, 6.03, 37.49], [-2.16, 7.2, 35.63], [-4.51, 7.17, 35.63], [-2.16, 3.8, 33.75], [-1.38, 6.05, 33.71], [-2.22, 7.14, 31.79], [-4.57, 7.23, 31.77], [-2.29, 3.81, 29.92], [-1.41, 6.03, 29.85], [3.95, 5.25, 46.35], [4.93, 7.23, 46.89], [-5.32, 8.34, 45.01], [4.96, 3.76, 44.94], [4.16, 4.94, 43.06], [1.79, 4.91, 43.09], [4.16, 8.34, 41.22], [4.96, 3.76, 41.22], [4.16, 4.93, 39.36], [4.96, 7.17, 39.35], [-5.32, 8.34, 37.49], [4.96, 3.76, 37.49], [4.16, 4.93, 35.63], [1.8, 4.9, 35.63], [-5.31, 8.32, 33.74], [4.96, 3.75, 33.76], [4.16, 4.99, 31.93], [1.79, 4.82, 31.95], [-5.43, 8.57, 29.99], [4.95, 3.94, 30.04], [0.79, 9.8, 46.35], [1.77, 11.77, 46.89], [1.0, 6.07, 45.01], [1.8, 8.3, 44.94], [1.0, 9.48, 43.06], [-1.36, 9.45, 43.09], [1.0, 12.88, 41.22], [1.8, 8.3, 41.22], [1.0, 9.47, 39.36], [1.8, 11.71, 39.35], [1.0, 6.07, 37.49], [1.8, 8.3, 37.49], [1.0, 9.47, 35.63], [-1.36, 9.44, 35.63], [0.98, 6.07, 33.8], [1.81, 8.29, 33.82], [0.99, 9.47, 31.97], [-1.35, 9.38, 31.91], [0.75, 6.22, 30.5], [1.89, 8.14, 30.34], [7.1, 7.53, 46.35], [-1.39, 2.68, 46.89], [-2.16, 10.61, 45.01], [8.12, 6.03, 44.94], [7.32, 7.21, 43.06], [4.95, 7.18, 43.09], [-2.16, 3.8, 41.22], [8.12, 6.03, 41.22], [7.32, 7.2, 39.36], [-1.36, 2.63, 39.35], [-2.16, 10.61, 37.49], [8.12, 6.03, 37.49], [7.32, 7.2, 35.63], [4.96, 7.17, 35.63], [-2.16, 10.6, 33.79], [8.13, 6.03, 33.76], [7.4, 7.22, 31.86], [5.06, 7.16, 32.01], [-2.31, 10.89, 30.51], [8.12, 6.05, 29.97]], "relaxed_positions_A": [[-1.5, 8.07, 6.87], [-0.39, 10.02, 8.08], [-4.73, 5.49, 7.81], [3.13, 7.41, 8.74], [1.7, 9.55, 9.5], [-6.18, 4.96, 10.12], [-1.73, 6.87, 10.88], [-0.03, 8.94, 11.58], [-4.74, 4.28, 12.4], [0.0, 13.1, 13.0], [1.69, 8.36, 13.7], [3.16, 10.43, 14.4], [1.58, 12.45, 15.0], [0.0, 7.76, 15.8], [-1.69, 9.83, 16.5], [0.0, 11.9, 17.2], [1.58, 7.21, 18.0], [3.16, 9.22, 18.6], [1.69, 11.29, 19.3], [-6.32, 6.55, 20.0], [-1.58, 8.57, 20.6], [0.0, 10.69, 21.4], [-4.85, 5.95, 22.09], [3.16, 8.02, 22.79], [1.65, 10.21, 23.48], [-6.28, 5.38, 24.23], [-1.49, 7.38, 24.95], [-0.05, 9.59, 25.32], [-4.56, 4.84, 26.1], [-1.78, 7.65, 27.82], [0.81, 9.19, 27.68], [3.27, 10.29, 27.75], [1.66, 1.26, 6.87], [2.77, 3.21, 8.08], [-1.57, 12.3, 7.81], [-3.19, 7.41, 8.74], [-4.62, 9.55, 9.5], [6.46, 4.96, 10.12], [-8.05, 6.87, 10.88], [-6.35, 8.94, 11.58], [-1.58, 11.09, 12.4], [3.16, 6.29, 13.0], [-4.63, 8.36, 13.7], [-3.16, 10.43, 14.4], [4.74, 5.64, 15.0], [-6.32, 7.76, 15.8], [1.47, 3.02, 16.5], [3.16, 5.09, 17.2], [-4.74, 7.21, 18.0], [-3.16, 9.22, 18.6], [4.85, 4.48, 19.3], [6.32, 6.55, 20.0], [1.58, 1.76, 20.6], [3.16, 3.88, 21.4], [7.79, 5.95, 22.09], [-3.16, 8.02, 22.79], [-4.74, 10.14, 23.59], [6.19, 5.44, 24.13], [-7.72, 7.5, 24.91], [3.37, 2.66, 25.73], [-1.6, 11.65, 26.02], [-0.28, 0.39, 26.66], [-4.67, 8.08, 27.51], [-3.23, 10.38, 27.71], [4.82, 8.07, 6.87], [-3.55, 3.21, 8.08], [1.59, 5.49, 7.81], [-0.03, 0.6, 8.74], [-1.46, 2.74, 9.5], [0.14, 4.96, 10.12], [4.59, 6.87, 10.88], [6.29, 8.94, 11.58], [1.58, 4.28, 12.4], [-3.16, 6.29, 13.0], [-1.47, 1.55, 13.7], [0.0, 3.62, 14.4], [-1.58, 5.64, 15.0], [6.32, 7.76, 15.8], [4.63, 9.83, 16.5], [-3.16, 5.09, 17.2], [7.9, 7.21, 18.0], [0.0, 2.41, 18.6], [-1.47, 4.48, 19.3], [0.0, 6.55, 20.0], [4.74, 8.57, 20.6], [-3.16, 3.88, 21.4], [1.47, 5.95, 22.09], [0.0, 1.21, 22.79], [-1.51, 3.35, 23.59], [0.08, 5.35, 24.29], [4.79, 7.5, 24.96], [-3.13, 2.76, 25.56], [1.72, 4.69, 26.4], [2.63, 7.42, 26.68], [-2.14, 2.02, 27.88], [0.52, 2.78, 28.0], [-5.54, 5.25, 46.35], [-4.56, 7.22, 46.89], [4.15, 8.34, 45.01], [-4.52, 3.76, 44.94], [-5.33, 4.94, 43.06], [1.79, 11.72, 43.1], [-5.32, 8.33, 41.22], [-4.52, 3.76, 41.22], [-5.32, 4.93, 39.36], [-4.52, 7.16, 39.35], [4.16, 8.33, 37.49], [-4.52, 3.76, 37.49], [-5.32, 4.93, 35.63], [1.8, 11.7, 35.63], [4.16, 8.38, 33.82], [-4.53, 3.8, 33.74], [-5.32, 4.99, 31.84], [1.8, 11.7, 31.91], [4.09, 8.59, 30.59], [-4.66, 3.81, 29.97], [0.78, 2.98, 46.35], [1.76, 4.95, 46.89], [0.99, 12.88, 45.01], [1.79, 1.49, 44.94], [0.99, 2.67, 43.06], [-1.37, 2.64, 43.1], [1.0, 6.06, 41.22], [1.8, 1.49, 41.22], [1.0, 2.66, 39.36], [1.8, 4.89, 39.35], [1.0, 12.88, 37.49], [1.8, 1.49, 37.49], [1.0, 2.66, 35.63], [-1.36, 2.62, 35.63], [0.99, 12.88, 33.79], [1.79, 1.48, 33.76], [0.94, 2.62, 31.88], [-1.4, 2.67, 31.82], [-8.67, 6.33, 30.45], [1.71, 1.56, 29.95], [-2.38, 7.52, 46.35], [-1.4, 9.49, 46.89], [-2.17, 3.8, 45.01], [-1.36, 6.03, 44.94], [-2.17, 7.21, 43.06], [-4.53, 7.18, 43.1], [-2.16, 10.6, 41.22], [-1.36, 6.03, 41.22], [-2.16, 7.2, 39.36], [-1.36, 9.43, 39.35], [-2.16, 3.79, 37.49], [-1.36, 6.03, 37.49], [-2.16, 7.2, 35.63], [-4.52, 7.16, 35.63], [-2.16, 3.8, 33.74], [-1.39, 6.05, 33.71], [-2.22, 7.14, 31.77], [-4.57, 7.23, 31.78], [-2.29, 3.81, 29.9], [-1.41, 6.04, 29.85], [3.94, 5.25, 46.35], [4.92, 7.22, 46.89], [-5.33, 8.34, 45.01], [4.95, 3.76, 44.94], [4.15, 4.94, 43.06], [1.79, 4.91, 43.1], [4.16, 8.33, 41.22], [4.96, 3.76, 41.22], [4.16, 4.93, 39.36], [4.96, 7.16, 39.35], [-5.32, 8.33, 37.49], [4.96, 3.76, 37.49], [4.16, 4.93, 35.63], [1.8, 4.89, 35.63], [-5.31, 8.32, 33.73], [4.96, 3.75, 33.77], [4.16, 4.98, 31.92], [1.8, 4.81, 31.96], [-5.43, 8.57, 29.99], [4.94, 3.95, 30.03], [0.78, 9.79, 46.35], [1.76, 11.76, 46.89], [0.99, 6.07, 45.01], [1.79, 8.3, 44.94], [0.99, 9.48, 43.06], [-1.37, 9.45, 43.1], [1.0, 12.88, 41.22], [1.8, 8.3, 41.22], [1.0, 9.47, 39.36], [1.8, 11.7, 39.35], [1.0, 6.06, 37.49], [1.8, 8.3, 37.49], [1.0, 9.47, 35.63], [-1.36, 9.43, 35.63], [0.98, 6.07, 33.79], [1.81, 8.3, 33.82], [0.99, 9.47, 31.94], [-1.36, 9.38, 31.9], [0.75, 6.2, 30.49], [1.9, 8.12, 30.34], [7.1, 7.52, 46.35], [-1.4, 2.68, 46.89], [-2.17, 10.61, 45.01], [8.11, 6.03, 44.94], [7.31, 7.21, 43.06], [4.95, 7.18, 43.1], [-2.16, 3.79, 41.22], [8.12, 6.03, 41.22], [7.32, 7.2, 39.36], [-1.36, 2.62, 39.35], [-2.16, 10.6, 37.49], [8.12, 6.03, 37.49], [7.32, 7.2, 35.63], [4.96, 7.16, 35.63], [-2.17, 10.6, 33.78], [8.13, 6.03, 33.77], [7.4, 7.22, 31.85], [5.06, 7.15, 32.02], [-2.32, 10.88, 30.49], [8.12, 6.05, 29.98]], "largest_force_eV_per_A": 0.034}, "notes_on_the_results": {"warnings": ["The joined cell has rearranged, moving an atom of Ag in AgGaTe₂ by 1.8 Å, and another search could end elsewhere.", "Alone, the slab of AgGaTe₂ has rearranged, moving an atom of Ag by 1.3 Å, much as in the joined cell. Its bare levels are that slab's, and the work is measured against it."]}, "run_times": ["structure search with the learned potential PET-MAD and D3 (216 atoms): 883 s on 16 vCPUs (AMD EPYC).", "r²SCAN+rVV10 potentials and edges of a bulk crystal in our DFT code, 2 runs (2 to 8 atoms): 4 to 8 s each on 16 vCPUs (AMD EPYC).", "HSE06 band edges of a bulk crystal in our DFT code, 2 runs (2 to 8 atoms): 9 to 13 s each on 16 vCPUs (AMD EPYC, Intel Xeon).", "r²SCAN+rVV10 relaxation of a slab in our DFT code, 5 runs (96 to 216 atoms): 63 to 679 s each on 16 vCPUs (AMD EPYC, Intel Xeon).", "r²SCAN+rVV10 single point of a slab in our DFT code, 5 runs (96 to 216 atoms): 69 to 322 s each on 16 vCPUs (AMD EPYC, Intel Xeon)."]}